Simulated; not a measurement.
{"material": "amorphous Si₄₉Y₄₃Mg₈ oxide", "family": "silicate, aluminate and oxynitride glasses", "design": {"Al": 0, "Mg": 8, "Sr": 0, "La": 0, "Y": 43, "Sc": 0, "Ta": 0, "Ti": 0, "nitrogen": 0}, "nominal_atomic_percent": {"Si": 18.11, "Y": 15.9, "Mg": 2.96, "O": 63.03}, "method": "One small cell of this glass, which a learned potential quenched from the melt. r²SCAN in the DFT code relaxed the atoms without spin, in a cell whose volume the potential had set, and HSE06 was run on the result. A gap lies between a cell's highest filled and lowest empty levels at Γ, so tail and defect states count. The formation energy is from the elements' crystals and O₂ and N₂ molecules, with no correction. The quench is many orders of magnitude faster than any real melt's, and the glass has no hydrogen or pores, so a deposited film may be denser or lighter. This composition may crystallise or unmix when it is really melted.", "check_against_measurements": "None of these values has been checked against measurements.", "atoms_in_the_cell": {"Mg": 3, "O": 49, "Si": 14, "Y": 12}, "shows_crystalline_order": false, "formation_energy_ev_per_atom": -3.301, "r2scan_gap_ev": 4.599, "hse06_gap_ev": 5.673, "relaxation": {"converged": true, "steps": 12, "energy_change_ev": -0.146, "largest_force_left_ev_per_angstrom": 0.042}, "structure_from_the_learned_potential": {"cubic_cell_side_angstrom": 10.124, "positions_angstrom": {"Mg": [[2.149, 7.2, 9.595], [5.605, 8.688, 4.518], [0.083, 8.108, 7.464]], "O": [[9.998, 9.331, 9.28], [8.744, 3.306, 6.978], [6.587, 5.387, 2.477], [2.084, 9.184, 0.619], [7.757, 0.644, 8.692], [6.589, 2.35, 4.428], [0.287, 1.331, 0.563], [1.873, 4.001, 4.38], [7.107, 9.984, 4.041], [9.915, 7.178, 5.432], [7.01, 6.788, 5.504], [8.331, 7.294, 3.388], [3.533, 0.233, 7.743], [4.267, 9.96, 3.378], [4.615, 8.28, 6.234], [7.874, 5.625, 8.371], [3.841, 2.797, 7.718], [1.359, 1.831, 7.146], [2.601, 4.388, 1.87], [3.408, 1.396, 5.432], [2.292, 6.665, 3.379], [0.485, 6.504, 8.588], [9.711, 9.274, 1.776], [3.454, 6.609, 1.026], [3.92, 7.926, 8.782], [8.587, 4.927, 4.623], [3.912, 5.387, 6.554], [7.324, 3.164, 9.091], [6.531, 0.486, 6.498], [7.64, 7.152, 0.856], [8.864, 1.283, 5.39], [2.473, 4.896, 8.703], [5.134, 2.671, 0.866], [9.94, 1.775, 3.194], [8.828, 9.218, 6.694], [0.115, 3.934, 9.058], [6.852, 8.488, 8.343], [0.887, 6.277, 1.042], [4.487, 3.963, 3.459], [2.892, 1.935, 2.959], [7.91, 1.283, 1.511], [5.683, 10.113, 0.587], [6.308, 4.302, 6.81], [4.961, 4.948, 8.993], [5.788, 7.871, 2.659], [1.667, 9.898, 4.182], [2.048, 8.164, 6.945], [9.203, 3.638, 1.462], [0.904, 4.785, 6.577]], "Si": [[9.349, 2.077, 1.731], [2.926, 3.541, 3.273], [3.531, 8.709, 7.39], [2.179, 6.014, 1.933], [7.079, 6.935, 2.369], [8.531, 6.541, 4.868], [2.929, 1.571, 6.978], [0.918, 4.983, 8.158], [3.847, 4.48, 7.901], [7.592, 4.114, 7.799], [0.577, 9.759, 0.576], [7.293, 1.072, 5.139], [2.975, 0.661, 4.014], [7.523, 9.666, 7.478]], "Y": [[2.044, 6.301, 5.454], [5.878, 1.392, 2.443], [9.103, 5.402, 0.242], [9.665, 9.707, 4.013], [9.983, 3.247, 5.099], [4.891, 4.744, 1.121], [4.15, 8.743, 1.272], [5.904, 6.644, 7.568], [5.709, 1.738, 9.163], [6.261, 4.513, 4.648], [7.815, 9.331, 0.333], [9.672, 1.882, 8.447]]}}, "structure_relaxed_by_dft": {"cubic_cell_side_angstrom": 10.124, "positions_angstrom": {"Mg": [[2.286, 6.899, 9.475], [5.702, 8.651, 4.574], [0.179, 8.212, 7.548]], "O": [[0.021, 9.38, 9.307], [8.711, 3.266, 7.015], [6.507, 5.361, 2.459], [2.159, 9.488, 0.832], [7.814, 0.616, 8.765], [6.648, 2.34, 4.483], [0.189, 1.402, 0.572], [1.881, 4.052, 4.348], [7.162, 9.971, 4.107], [9.905, 7.183, 5.342], [7.004, 6.839, 5.471], [8.316, 7.215, 3.319], [3.572, 0.235, 7.732], [4.269, 10.003, 3.399], [4.667, 8.302, 6.25], [7.865, 5.575, 8.421], [3.863, 2.81, 7.675], [1.385, 1.808, 7.153], [2.632, 4.4, 1.867], [3.405, 1.417, 5.413], [2.388, 6.712, 3.345], [0.483, 6.504, 8.544], [9.711, 9.311, 1.775], [3.509, 6.59, 0.991], [3.881, 7.907, 8.748], [8.529, 4.908, 4.642], [3.905, 5.384, 6.47], [7.172, 3.129, 9.058], [6.592, 0.504, 6.566], [7.579, 7.144, 0.842], [8.927, 1.25, 5.437], [2.448, 4.934, 8.599], [5.065, 2.6, 0.82], [9.889, 1.817, 3.198], [8.856, 9.192, 6.758], [0.102, 3.948, 9.066], [6.84, 8.492, 8.374], [0.959, 6.303, 1.005], [4.511, 3.784, 3.407], [2.763, 1.915, 2.956], [7.853, 1.304, 1.541], [5.685, 10.069, 0.663], [6.323, 4.369, 6.787], [4.91, 4.992, 8.943], [5.781, 7.862, 2.718], [1.667, 9.886, 4.229], [2.076, 8.18, 6.869], [9.085, 3.688, 1.456], [0.83, 4.776, 6.529]], "Si": [[9.277, 2.128, 1.743], [2.91, 3.509, 3.252], [3.542, 8.703, 7.364], [2.237, 6.03, 1.917], [7.026, 6.896, 2.347], [8.514, 6.531, 4.826], [2.954, 1.568, 6.964], [0.862, 4.974, 8.101], [3.844, 4.492, 7.825], [7.553, 4.087, 7.814], [0.619, 9.861, 0.63], [7.351, 1.061, 5.191], [2.948, 0.668, 4.014], [7.561, 9.661, 7.536]], "Y": [[1.983, 6.303, 5.399], [5.841, 1.437, 2.482], [9.143, 5.448, 0.252], [9.676, 9.695, 4.008], [9.961, 3.244, 5.098], [4.888, 4.679, 1.054], [4.109, 8.753, 1.383], [5.933, 6.652, 7.551], [5.675, 1.622, 9.151], [6.218, 4.492, 4.655], [7.825, 9.348, 0.407], [9.708, 1.865, 8.444]]}}, "run_times": ["a learned potential's quench at 7 K/ps in LAMMPS, 4 melts to a run, 4 runs (400 to 403 atoms): 3,617 to 4,041 s each on 4 vCPUs (AMD EPYC).", "a learned potential's quench of 6 small cells in LAMMPS (78 atoms): 324 s on 4 vCPUs (AMD EPYC).", "r²SCAN relaxation, 6 runs (76 to 84 atoms): 18 to 52 s each on 16 vCPUs (Intel Xeon).", "r²SCAN single point, 6 runs (76 to 84 atoms): 6 to 13 s each on 16 vCPUs (AMD EPYC, Intel Xeon).", "HSE06 single point, 6 runs (76 to 84 atoms): 15 to 56 s each on 16 vCPUs (Intel Xeon)."]}